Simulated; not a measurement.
{"material": "Fm-3m Pd(111) on P4₂/mnm NiF₂(101)", "family": "metals on semiconductors and insulators", "design": {"substrate": "NiF2", "film": "Pd", "fit": 1}, "method": "One abrupt interface between two stoichiometric slabs in vacuum, at 0 K, with the film strained to the substrate. Indices are on the axes of each space group's standard setting. Each crystal was relaxed beforehand in r²SCAN+rVV10 in VASP. The learned potential PET-MAD ranked its faces and endings, and with D3 chose the arrangement, and but for magnetic metals and some other magnets set the film's thinning and inner displacements and each slab's far face, which DFT holds as they are. r²SCAN+rVV10 in our DFT code (PAW, 480 eV, dipole correction) relaxed up to 6 Å on each side of the interface, and the same atoms of each slab alone, for up to three pairs of endings. The values are those of the pair with the highest work of separation less the cost of its two cuts, which is the potential's less what the bare slabs gain in DFT. Band edges are those of the unstrained bulk crystals in HSE06, plus any spin–orbit shift from r²SCAN in VASP, lined up by the atoms' potentials in each slab's middle, and followed to the interface along any field there.", "check_against_measurements": {"summary": "The barriers were compared with published measurements on 249 pairs, whatever face was measured and with a pair's two barriers related by its measured gap, and were 0.45 eV off for electrons and 0.53 for holes (root mean square), with the largest misses on wide gaps. Their differences between two substrates under one metal beat predicting none, though for electrons only narrowly without the gaps of over 5 eV, but those between two metals on one substrate didn't: they were 0.44 eV off against 0.38, though 70% of those measured at 0.2 eV or more had the right sign. The works were compared with those of 62 pairs, mostly from liquid drops on ceramics or glass and then raised by 28% (the median by which the solid metals' calculated surface energies exceed their liquids' measured surface tensions), and were 0.76 J/m² too high on average, most of all on nitrides, SiC and diamond, and their differences were worse than predicting none (1.04 against 0.54 J/m²). The dipole is unchecked. Where two metals' barriers were calculated to differ by 0.65 eV or more, the measured difference was typically a third of that, so a ranking of metals is the calculation's, and may not hold in real contacts. The 25 electron barriers that were calculated at 0.6 eV or less, with 1.5 eV or more for holes, were 0.5 eV too low on average. About a fifth of the library was added after this comparison: most of its magnets, ordered alloys and semimetals, every crystal of over 24 atoms, and those with Pr, Nd or a noble gas. Eleven electron barriers with those metals, seven of them Cr's, were then 0.77 eV off, or 0.43 without Cr on BN, which was 2.2 eV too low. Three more were stopped unfinished.", "properties": {"electron barrier": {"bar": "missed, with an error in a change of substrate of 0.63 eV, against a bar of 0.40 and 1.31 for predicting no change", "least_change_taken_as_resolved": "0.65 eV"}, "hole barrier": {"bar": "missed, with an error in a change of substrate of 0.80 eV, against a bar of 0.40 and 1.71 for predicting no change", "least_change_taken_as_resolved": "0.8 eV"}}, "failed": {"a barrier's change between two metals on one substrate": "an error of 0.44 eV, against a bar of 0.40 and 0.38 for predicting no change", "work of separation": "an error in a change of 1.04 J/m², against a bar of 0.45 and 0.54 for predicting no change"}}, "known_limit": "Against measurements of liquid metals on crystals with a gap, this method's works of separation did worse than predicting no change. They are those of ideal, clean faces, and can be many times the measured ones, above all on diamond, SiC and nitrides.", "warnings": ["HSE06 can miss a magnet's gap by over 1 eV. It makes those of iron(III)'s and chromium(III)'s oxides too wide, and those of manganese(II)'s compounds too narrow.", "Nothing tests how far the two crystals would react in time, or whether this interface could be grown. Other faces, endings or oxygen contents can give very different values."], "caution": "Some of these results are doubtful; see the notes after them.", "substrate": {"formula": "NiF2", "space_group": "P4_2/mnm", "lattice_lengths_A": [4.618, 4.618, 3.058], "face": "(101)", "cells_in_the_ending": 1, "outer_planes_before_relaxing": "F₂, Ni₂ at 0.8 Å, F₂ at 1.5 Å, F₂ at 2.5 Å", "on_the_relaxed_bare_face": "each element's outermost atom lies at a depth of 0.0 Å for F and 0.8 Å for Ni", "space_group_note": "The group is that without the spins. The cell was relaxed in a magnetic order of lower symmetry.", "hse06_gap_eV": 5.99, "r2scan_rvv10_gap_without_spin_orbit_coupling_eV": 3.04, "spin_orbit_coupling_included": false, "bare_ionisation_energy_eV": 8.79, "bare_electron_affinity_eV": 2.8}, "film": {"formula": "Pd", "space_group": "Fm-3m", "lattice_lengths_A": [3.897, 3.897, 3.897], "face": "(111)", "cells_in_the_ending": 1, "outer_planes_before_relaxing": "Pd, Pd at 2.3 Å", "note": "The lattice lengths are the unstrained crystal's, and the bare levels the strained film's.", "bare_work_function_eV": 5.38}, "fit": "4 cells of Pd(111) on 1 of NiF₂(101), with [1-21] along [010], in 25.6 Å² and 72 atoms; the film is strained by +0.5% and −3.2% in the plane and +1.6% along its normal", "values": {"electron_barrier_eV": 3.01, "hole_barrier_eV": 2.97, "work_of_separation_J_per_m2": 1.15, "shortest_distance_across_A": 2.23, "interface_dipole_eV": -0.44}, "standard_errors": {}, "definitions": {"electron_barrier_eV": "The substrate's conduction edge less the Fermi level.", "hole_barrier_eV": "The Fermi level less the substrate's valence edge.", "work_of_separation_J_per_m2": "The energy to part the interface into two relaxed slabs, with the film still strained.", "shortest_distance_across_A": "The shortest distance between an atom of the substrate and one of the film.", "interface_dipole_eV": "How far joining raises the film's levels against the substrate's, from where a common vacuum level puts them."}, "search": ["the learned potential PET-MAD, with D3's dispersion, relaxed 32 placings, and has a work of separation of 0.78 J/m² for this one", "NiF₂ ends, before relaxing and in one cell of its face, in F₂, Ni₂ at 0.8 Å, F₂ at 1.5 Å, F₂ at 2.5 Å", "the potential has no spin, and was given Mg in place of Ni"], "other_endings": [], "bonding": "shortest distance across 2.23 Å (Pd–F, the film's atom first); contacts within 1.17 times their covalent radii and 0.7 Å of both atoms' shortest: Pd–F 7.8 per nm² at 2.23 Å, Pd–Ni 7.8 per nm² at 2.87–2.91 Å", "magnetism": ["bulk NiF₂ is antiferromagnetic, with 1.7 µB on Ni, which came lowest from 7 collinear starts in VASP's r²SCAN before it was relaxed, by 14 meV for each magnetic atom; longer and non-collinear orders weren't tried, and the real crystal's may differ", "in our DFT code's spheres, which differ from VASP's, its magnetic atoms nearest the interface have 1.6 µB on Ni, against 1.7 µB on Ni at the bare face; inside the slab they have 1.7 µB on Ni", "NiF₂'s cells are counted as magnetic ones, and its slab's moments needn't cancel", "with spins started as in the bulk, the joined cell has 9.6 µB, and its parts 0.0"], "moments_of_the_structures_atoms_bohr_magnetons": [-0.0, 0.0, 1.65, -1.65, -0.03, 0.03, -0.05, 0.05, 1.69, -1.69, -0.04, 0.04, -0.04, 0.04, 1.7, -1.7, -0.04, 0.04, -0.04, 0.04, 1.7, -1.7, -0.04, 0.04, -0.04, 0.04, 1.7, -1.7, -0.04, 0.04, -0.04, 0.04, 1.7, -1.7, -0.04, 0.04, -0.03, 0.03, 1.7, -1.7, -0.04, 0.04, -0.03, 0.03, 1.61, -1.62, 0.02, 0.02, 0.3, 0.47, 0.46, 0.46, 0.44, 0.44, 0.3, 0.47, 0.46, 0.46, 0.45, 0.44, 0.31, 0.47, 0.46, 0.44, 0.44, 0.31, 0.31, 0.47, 0.46, 0.46, 0.44, 0.22], "structure": {"cell_A": [[4.618, 0.0, 0.0], [0.0, 5.539, 0.0], [0.0, 0.0, 46.08]], "symbols": "F F Ni Ni F F F F Ni Ni F F F F Ni Ni F F F F Ni Ni F F F F Ni Ni F F F F Ni Ni F F F F Ni Ni F F F F Ni Ni F F Pd Pd Pd Pd Pd Pd Pd Pd Pd Pd Pd Pd Pd Pd Pd Pd Pd Pd Pd Pd Pd Pd Pd Pd", "substrate_atoms": 48, "positions_from_the_learned_potential_A": [[1.37, 5.07, 6.67], [0.94, 2.3, 6.67], [0.13, 0.77, 7.45], [2.18, 3.54, 7.45], [3.22, 1.9, 8.11], [3.71, 4.67, 8.11], [1.39, 3.4, 9.23], [0.92, 0.63, 9.24], [4.59, 4.57, 9.94], [2.33, 1.8, 9.93], [3.22, 0.2, 10.7], [3.71, 2.97, 10.7], [1.4, 1.74, 11.7], [0.91, 4.5, 11.7], [4.62, 2.9, 12.47], [2.31, 0.13, 12.47], [3.22, 4.07, 13.24], [3.71, 1.3, 13.24], [1.4, 0.05, 14.25], [0.91, 2.82, 14.25], [4.62, 1.21, 15.02], [2.31, 3.98, 15.02], [3.22, 2.38, 15.79], [3.71, 5.15, 15.79], [1.4, 3.9, 16.8], [0.91, 1.13, 16.8], [0.0, 5.06, 17.57], [2.31, 2.29, 17.57], [3.22, 0.69, 18.34], [3.71, 3.46, 18.34], [1.4, 2.21, 19.35], [0.91, 4.98, 19.35], [0.0, 3.38, 20.12], [2.31, 0.61, 20.12], [3.21, 4.54, 20.87], [3.72, 1.76, 20.87], [1.42, 0.54, 21.9], [0.89, 3.31, 21.9], [0.0, 1.69, 22.64], [2.31, 4.46, 22.64], [3.18, 2.84, 23.35], [3.74, 0.07, 23.36], [1.43, 4.4, 24.46], [0.87, 1.63, 24.46], [4.58, 5.52, 25.14], [2.35, 2.75, 25.13], [3.2, 1.16, 25.8], [3.72, 3.93, 25.8], [4.52, 5.29, 39.41], [0.61, 3.91, 37.12], [1.32, 2.52, 34.87], [4.34, 5.3, 32.62], [0.43, 3.91, 30.35], [3.46, 3.92, 28.1], [4.52, 2.52, 39.41], [0.61, 1.14, 37.12], [1.32, 5.29, 34.87], [4.34, 2.52, 32.61], [0.43, 1.14, 30.34], [3.45, 1.14, 28.09], [2.21, 1.14, 39.41], [2.92, 5.29, 37.12], [3.63, 3.91, 34.87], [2.03, 1.14, 32.61], [2.74, 5.3, 30.36], [1.14, 5.29, 28.05], [2.21, 3.91, 39.41], [2.92, 2.52, 37.12], [3.63, 1.14, 34.87], [2.03, 3.91, 32.61], [2.73, 2.53, 30.36], [1.15, 2.53, 28.05]], "relaxed_positions_A": [[1.37, 5.07, 6.67], [0.94, 2.3, 6.67], [0.13, 0.77, 7.45], [2.18, 3.54, 7.45], [3.22, 1.9, 8.11], [3.71, 4.67, 8.11], [1.39, 3.4, 9.23], [0.92, 0.63, 9.24], [4.59, 4.57, 9.94], [2.33, 1.8, 9.93], [3.22, 0.2, 10.7], [3.71, 2.97, 10.7], [1.4, 1.74, 11.7], [0.91, 4.5, 11.7], [4.62, 2.9, 12.47], [2.31, 0.13, 12.47], [3.22, 4.07, 13.24], [3.71, 1.3, 13.24], [1.4, 0.05, 14.25], [0.91, 2.82, 14.25], [4.62, 1.21, 15.02], [2.31, 3.98, 15.02], [3.22, 2.38, 15.79], [3.71, 5.15, 15.79], [1.4, 3.9, 16.8], [0.91, 1.13, 16.8], [0.0, 5.06, 17.57], [2.31, 2.29, 17.57], [3.22, 0.69, 18.34], [3.71, 3.46, 18.34], [1.4, 2.21, 19.35], [0.91, 4.98, 19.35], [0.0, 3.38, 20.12], [2.31, 0.61, 20.12], [3.2, 4.53, 20.89], [3.73, 1.75, 20.89], [1.43, 0.55, 21.93], [0.88, 3.32, 21.93], [-0.01, 1.68, 22.69], [2.32, 4.46, 22.69], [3.15, 2.8, 23.42], [3.78, 0.03, 23.43], [1.45, 4.4, 24.52], [0.85, 1.63, 24.52], [4.64, 5.52, 25.27], [2.28, 2.75, 25.25], [3.16, 1.11, 25.84], [3.76, 3.88, 25.84], [4.47, 5.3, 39.36], [0.56, 3.92, 37.07], [1.27, 2.53, 34.82], [4.33, 5.3, 32.55], [0.45, 3.93, 30.27], [3.47, 3.95, 28.06], [4.47, 2.53, 39.36], [0.56, 1.15, 37.07], [1.27, 5.3, 34.82], [4.33, 2.53, 32.55], [0.44, 1.15, 30.26], [3.45, 1.17, 28.05], [2.16, 1.14, 39.36], [2.87, 5.3, 37.07], [3.58, 3.91, 34.82], [2.02, 1.15, 32.55], [2.74, 5.3, 30.29], [1.14, 5.34, 27.91], [2.16, 3.91, 39.36], [2.87, 2.53, 37.07], [3.58, 1.14, 34.82], [2.02, 3.92, 32.56], [2.74, 2.54, 30.29], [1.17, 2.57, 27.93]], "largest_force_eV_per_A": 0.067}, "notes_on_the_results": {"warnings": ["The joined cell's moment differs from its parts' by more than an interface usually changes it, so the work includes a change of magnetic state."]}, "run_times": ["structure search with the learned potential PET-MAD and D3 (72 atoms): 149 s on 16 vCPUs (AMD EPYC).", "r²SCAN+rVV10 potentials and edges of a bulk crystal in our DFT code (6 atoms): 6 s on 16 vCPUs (AMD EPYC).", "HSE06 band edges of a bulk crystal in our DFT code (6 atoms): 16 s on 16 vCPUs (Intel Xeon).", "r²SCAN+rVV10 relaxation of a slab in our DFT code, 3 runs (24 to 72 atoms): 28 to 1,160 s each on 16 vCPUs (AMD EPYC, Intel Xeon).", "r²SCAN+rVV10 single point of a slab in our DFT code, 3 runs (24 to 72 atoms): 74 to 859 s each on 16 vCPUs (AMD EPYC, Intel Xeon)."]}